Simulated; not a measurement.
{"series": "Core-level shifts of the host's atoms around native defects in cubic BN", "what_changes": "the defect, its site and its charge", "about": "These values are gathered from the members' own records, and the series may have further members that aren't given here. A pair of members is compared in the methods that have both. The methods disagree on it if two put it in opposite orders, each by more than any stated margin, and it's otherwise too close to tell if one is within that margin. Signs are counted likewise. A percentage is null where the mean size is within the margin. Agreement between methods doesn't show that they're right.", "quantities": [{"quantity": "the N 1s shift of any N that is bonded to H, or else of the defect's own N, or else of the one whose bonds it changes most, or if our count of bonds finds none, of the one within 5.5 Å that has the largest initial-state shift, against its own site in the perfect crystal (or, if it's on none, the mean of the sites), in eV", "methods_and_checks": ["Each is a ΔSCF shift in VASP, with a whole core hole, on r²SCAN's structure in a cell of 216 sites, and is positive for a higher binding energy. A small v is a vacancy. This method missed its lab check: r²SCAN's shifts of hosts' atoms were a mean 56% off those measured for the same bonds at surfaces, at interfaces and in films, mostly too large at charged defects and too small at neutral ones, and its shifts of guests were 89% off. That of Si–H in silicon had the wrong sign, and no metal's line was checked."], "members": [{"member": "B_N(+2)", "note": "The N is on or near a site of its own, 2.5 Å from the nearest part of the defect, and has 4 B at 1.49 to 1.64 Å. It was chosen for its initial-state shift. With the hole the far atoms feel only part of the charge that they do of a hole in the perfect crystal (75% in r²SCAN and 68% in PBEsol). So some charge may have fallen towards that hole, or another final state may lie close by, and this shift is less sure.", "r²SCAN": 1.49, "HSE06": 1.6, "PBEsol": 1.44}, {"member": "B_N(+4)", "note": "The N is on or near a site of its own, 1.6 Å from the nearest part of the defect, and has 5 B at 1.53 to 1.80 Å. It was chosen for its initial-state shift.", "r²SCAN": 3.59, "HSE06": 3.67, "PBEsol": 3.6}, {"member": "B_N(-2)", "note": "The N is on or near a site of its own, 2.6 Å from the nearest part of the defect, and has 4 B at 1.52 to 1.60 Å. It was chosen for its initial-state shift.", "r²SCAN": -1.63, "HSE06": -1.65, "PBEsol": -1.62}, {"member": "B_i(+1)", "note": "The N is on or near a site of its own, 1.4 Å from the nearest part of the defect, and has 4 B at 1.43 to 1.63 Å. It was chosen for its initial-state shift.", "r²SCAN": 0.9, "HSE06": 0.91, "PBEsol": 0.89}, {"member": "B_i(+3)", "note": "The N is on or near a site of its own, 1.5 Å from the nearest part of the defect, and has 5 B at 1.52 to 1.72 Å.", "r²SCAN": 3.19, "HSE06": 3.24, "PBEsol": 3.2}, {"member": "B_i(-1)", "note": "The N is on or near a site of its own, 1.3 Å from the nearest part of the defect, and has 3 B at 1.32 to 1.37 Å.", "r²SCAN": -4.46, "HSE06": -4.62, "PBEsol": -4.34}, {"member": "N_B(+2)", "note": "The N is part of the defect itself, on no site of N's own or sharing one, and has 4 N at 1.52 Å. With the hole the far atoms feel only part of the charge that they do of a hole in the perfect crystal (68% in PBEsol). So some charge may have fallen towards that hole, or another final state may lie close by, and this shift is less sure.", "r²SCAN": 8.1, "HSE06": 8.37, "PBEsol": 7.93}, {"member": "N_B(0)", "note": "The N is part of the defect itself, on no site of N's own or sharing one, and has 3 N at 1.44 Å. Another N shifts the other way, by -2.66 eV in r²SCAN.", "r²SCAN": 2.49, "HSE06": 2.51, "PBEsol": 2.46}, {"member": "N_i(-1)", "note": "The N is part of the defect itself, on no site of N's own or sharing one, and has 1 N at 1.31 Å and 2 B at 1.39 Å.", "r²SCAN": -3.09, "HSE06": -3.2, "PBEsol": -3.02}, {"member": "v_B(-3)", "note": "The N is on or near a site of its own, 1.7 Å from the nearest part of the defect, and has 3 B at 1.46 Å.", "r²SCAN": -4.26, "HSE06": -4.37, "PBEsol": -4.23}, {"member": "v_B–v_N(-2)", "note": "The N is on or near a site of its own, 1.7 Å from the nearest part of the defect, and has 3 B at 1.46 to 1.47 Å.", "r²SCAN": -3.65, "HSE06": -3.76, "PBEsol": -3.63}, {"member": "v_N(+1)", "note": "The N is on or near a site of its own, 2.5 Å from the nearest part of the defect, and has 4 B at 1.52 to 1.59 Å. It was chosen for its initial-state shift.", "r²SCAN": 0.74, "HSE06": 0.76, "PBEsol": 0.74}, {"member": "v_N(+3)", "note": "The N is on or near a site of its own, 2.5 Å from the nearest part of the defect, and has 4 B at 1.46 to 1.64 Å. It was chosen for its initial-state shift.", "r²SCAN": 2.16, "HSE06": 2.19, "PBEsol": 2.12}, {"member": "v_N(-1)", "note": "The N is on or near a site of its own, 2.6 Å from the nearest part of the defect, and has 4 B at 1.54 to 1.56 Å. It was chosen for its initial-state shift.", "r²SCAN": -0.82, "HSE06": -0.83, "PBEsol": -0.81}], "agreement": {"margin": 0.1, "all methods": {"on_each_member's_sign": {"agree": 14, "disagree": 0}, "on_each_pair's_order": {"agree": 91, "disagree": 0}}, "HSE06 against r²SCAN": {"on_each_member's_sign": {"agree": 14, "disagree": 0}, "on_each_pair's_order": {"agree": 91, "disagree": 0}, "mean_difference": 0.005, "mean_absolute_difference_as_percent_of_the_mean_size": 2.7, "mean_absolute_difference_in_changes_between_members_as_percent_of_their_mean_size": 3.0}, "PBEsol against r²SCAN": {"on_each_member's_sign": {"agree": 14, "disagree": 0}, "on_each_pair's_order": {"agree": 91, "disagree": 0}, "mean_difference": -0.00143, "mean_absolute_difference_as_percent_of_the_mean_size": 1.4, "mean_absolute_difference_in_changes_between_members_as_percent_of_their_mean_size": 1.6}}}, {"quantity": "the B 1s shift of the defect's own B, or else of the one whose bonds it changes most, or if our count of bonds finds none, of the one within 5.5 Å that has the largest initial-state shift, against its own site in the perfect crystal (or, if it's on none, the mean of the sites), in eV", "methods_and_checks": ["Each is a ΔSCF shift in VASP, with a whole core hole, on r²SCAN's structure in a cell of 216 sites, and is positive for a higher binding energy. A small v is a vacancy. This method missed its lab check: r²SCAN's shifts of hosts' atoms were a mean 56% off those measured for the same bonds at surfaces, at interfaces and in films, mostly too large at charged defects and too small at neutral ones, and its shifts of guests were 89% off. That of Si–H in silicon had the wrong sign, and no metal's line was checked. In our test on one pair of gas molecules, the frozen core of this PAW file for B made the B 1s shift 7% larger than all-electron ΔSCF's in PySCF."], "members": [{"member": "B_N(+4)", "note": "The B is part of the defect itself, on no site of B's own or sharing one, and has 3 N at 1.57 to 1.58 Å and 4 B at 1.87 to 2.06 Å. With the hole the far atoms feel only part of the charge that they do of a hole in the perfect crystal (74% in PBEsol). So some charge may have fallen towards that hole, or another final state may lie close by, and this shift is less sure.", "r²SCAN": 3.98, "HSE06": 4.11, "PBEsol": 4.05}, {"member": "B_N(-2)", "note": "The B is part of the defect itself, on no site of B's own or sharing one, and has 4 B at 1.58 Å.", "r²SCAN": -10.08, "HSE06": -10.2, "PBEsol": -9.61}, {"member": "B_i(+1)", "note": "The B is part of the defect itself, on no site of B's own or sharing one, and has 1 B at 1.43 Å and 2 N at 1.43 Å. Another B shifts the other way, by +0.88 eV in r²SCAN.", "r²SCAN": -0.81, "HSE06": -0.76, "PBEsol": -0.79}, {"member": "B_i(+3)", "note": "The B is part of the defect itself, on no site of B's own or sharing one, and has 4 N at 1.52 Å and 6 B at 1.96 Å.", "r²SCAN": 5.39, "HSE06": 5.5, "PBEsol": 5.26}, {"member": "B_i(-1)", "note": "The B is part of the defect itself, on no site of B's own or sharing one, and has 1 N at 1.32 Å and 2 B at 1.52 to 1.53 Å. With the hole the lowest empty level lies only 0.13 eV in PBEsol above the highest filled one, at this k-point. So some charge may have fallen towards that hole, or another final state may lie close by, and this shift is less sure.", "r²SCAN": -5.42, "HSE06": -5.45, "PBEsol": -5.1}, {"member": "N_B(+2)", "note": "The B is on or near a site of its own, 2.6 Å from the nearest part of the defect, and has 4 N at 1.54 to 1.63 Å. It was chosen for its initial-state shift.", "r²SCAN": 1.57, "HSE06": 1.61, "PBEsol": 1.57}, {"member": "N_B(0)", "note": "The B is on or near a site of its own, 2.9 Å from the nearest part of the defect, and has 4 N at 1.46 to 1.59 Å. It was chosen for its initial-state shift. Another B's initial-state shift in r²SCAN is the other way, +0.36 eV against this one's -0.75.", "r²SCAN": -0.71, "HSE06": -0.72, "PBEsol": -0.69}, {"member": "N_i(-1)", "note": "The B is on or near a site of its own, 1.4 Å from the nearest part of the defect, and has 4 N at 1.39 to 1.63 Å. It was chosen for its initial-state shift.", "r²SCAN": -1.71, "HSE06": -1.75, "PBEsol": -1.7}, {"member": "v_B(-3)", "note": "The B is on or near a site of its own, 2.5 Å from the nearest part of the defect, and has 4 N at 1.46 to 1.62 Å. It was chosen for its initial-state shift.", "r²SCAN": -2.3, "HSE06": -2.31, "PBEsol": -2.29}, {"member": "v_B–v_N(-2)", "note": "The B is on or near a site of its own, 1.5 Å from the nearest part of the defect, and has 3 N at 1.55 Å.", "r²SCAN": -1.65, "HSE06": -1.54, "PBEsol": -1.56}, {"member": "v_N(+1)", "note": "The B is on or near a site of its own, 1.7 Å from the nearest part of the defect, and has 3 N at 1.52 Å.", "r²SCAN": 0.22, "HSE06": 0.34, "PBEsol": 0.3}, {"member": "v_N(+3)", "note": "The B is on or near a site of its own, 1.9 Å from the nearest part of the defect, and has 3 N at 1.46 Å. With the hole the far atoms feel only part of the charge that they do of a hole in the perfect crystal (73% in r²SCAN and 57% in PBEsol). So some charge may have fallen towards that hole, or another final state may lie close by, and this shift is less sure.", "r²SCAN": 2.35, "HSE06": 2.58, "PBEsol": 2.19}, {"member": "v_N(-1)", "note": "The B is on or near a site of its own, 1.5 Å from the nearest part of the defect, and has 3 N at 1.54 to 1.80 Å and 1 B at 2.01 Å.", "r²SCAN": -1.94, "HSE06": -1.86, "PBEsol": -1.81}], "agreement": {"margin": 0.1, "all methods": {"on_each_member's_sign": {"agree": 13, "disagree": 0}, "on_each_pair's_order": {"agree": 76, "disagree": 0, "too_close_to_tell": 2}}, "HSE06 against r²SCAN": {"on_each_member's_sign": {"agree": 13, "disagree": 0}, "on_each_pair's_order": {"agree": 76, "disagree": 0, "too_close_to_tell": 2}, "mean_difference": 0.0508, "mean_absolute_difference_as_percent_of_the_mean_size": 2.8, "mean_absolute_difference_in_changes_between_members_as_percent_of_their_mean_size": 2.4}, "PBEsol against r²SCAN": {"on_each_member's_sign": {"agree": 13, "disagree": 0}, "on_each_pair's_order": {"agree": 76, "disagree": 0, "too_close_to_tell": 2}, "mean_difference": 0.0715, "mean_absolute_difference_as_percent_of_the_mean_size": 4.0, "mean_absolute_difference_in_changes_between_members_as_percent_of_their_mean_size": 4.0}}}]}